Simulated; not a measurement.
{"reaction": "SiH3N(CH3)2 + AlH(CH3)2 → SiH4 + Al(N(CH3)2)(CH3)2", "what": "Exchange of ligands in the gas: N(CH3)2 on Si changes places with H on the Al of AlH(CH3)2.", "about": "One reaction of two uncharged molecules in the gas. The first is a precursor for atomic layer or chemical vapour deposition, a fragment of one or the product of its earlier exchanges, and the other a co-reactant, etchant, by-product or radical that it may meet. Such reactions run where doses overlap, and are only analogues of those on a surface. The reaction was listed by rule, so the same pair may react faster in another way, and its molecules may never have been made. Each is taken as a monomer, though some, such as BH3 and many of Al's, dimerise. Formulas show which atoms are joined, and no multiple bonds.", "method": {"program": "PySCF 2.15.1, in Gaussian basis sets with density fitting. Elements beyond Kr have scalar-relativistic core potentials, and lighter ones no relativity.", "search": "The learned potential OrbMol-v2 searched each molecule's shapes, conformers and spins. It sought the path from random guesses with the bonds half made, and by drawing the free molecules together, and followed each saddle down on both sides. Isomers of one complex are taken to interconvert freely.", "structures": "The lowest few forms of each molecule and the lowest path's saddles were relaxed in ωB97X-D3(BJ), in def2-TZVP with def2-SVP on C and H. So were that path's intermediates, and the reactants' complex and the deepest one where the potential binds them by over 34 kJ/mol, in one whole spin. That functional also gave the harmonic vibrations (by finite differences), the dipoles, the Mayer bond orders and the Hirshfeld charges, whose free atoms are spherical, spin-restricted Hartree–Fock ones.", "energies": "Single points on those structures in def2-TZVPD, with no counterpoise correction. ωB97M-V is the main method, and each molecule has the spin that is lowest in it. Open shells are unrestricted, and so is a singlet saddle, pair's complex or molecule with a partly filled d shell, where ωB97X-D3(BJ) finds that lower. Those states were tested for stability only in that functional, from which the others start. The d⁰ molecules of Cr, Ru and Os were tested too, unless a doubt says otherwise, but are taken as open shells only where all four functionals prefer that by 8 kJ/mol or more, since exact exchange favours it. Other singlet molecules are restricted and untested. r²SCAN has no exact exchange, and usually puts barriers too low. Spin–orbit coupling is left out, but for the levels of free O, OH and halogen atoms, which are from separate first-order PBE0 runs in our DFT code.", "CCSD(T)": "On restricted Hartree–Fock orbitals with a frozen core, in def2-TZVPP, plus MP2's change on going to def2-QZVPP. It isn't extrapolated to a complete basis. Transition metals' outer s and p shells, and the d shells of Ga to Br and In to I, are correlated in these valence bases with no counterpoise correction, which overbinds their saddles and complexes (by up to 26 kJ/mol, or 39%, in a few tests in MP2).", "thermal_terms": "Ideal gases at 1 bar, of rigid rotors with unscaled harmonic vibrations, each in one conformer. The entropy of modes under about 100 cm⁻¹ is damped by Grimme's formula. All the methods share these terms.", "rates": "Transition-state theory from the free reactants over each saddle, with Eckart's tunnelling. That is in series with their meeting, as hard spheres 5 Å across, and with the products' parting, by detailed balance with such a meeting (or for a single product, with its falling apart at kT/h). They're forward rates, in the limit of high pressure, with any complex in a steady state. An error of 10 kJ/mol changes one eightfold at 300 °C. The shared entropies' error can be tenfold too, and isn't in the spread."}, "known_errors": ["Against measurements on small molecules, ωB97M-V missed three of our five marks. Its reaction enthalpies are off by 7 kJ/mol on average (8%) in 27 cases with no transition metal, which passed, and by 20 (24%) in 14 with one, which missed. Its 16 rates of abstraction are off threefold on average, which passed. Its 12 other rates are off twentyfold, and their changes between like cases by 106%, which missed. The worst are its only two of transition metals: Ti(NMe2)4 with NH3 is ten million times too slow, for no known reason, and Fe(CO)4 with H2, which changes spin, 20,000 times too fast. Its 20 activation energies are off by 7 kJ/mol (42%), which missed. In that order CCSD(T), which lacks that Ti case, is off by 6%, 16%, elevenfold, eightfold and 21%. Four more cases have no calculated rate. Nearly all the rates are of silanes and germanes, and none is of Mo, W, Ru, Rh or Ir, nor of an exchange between centres, a silylation, an addition to an oxo or a transfer of O.", "In 47 random cases with a rate, most of them small, a separate search from other random starts gave one over ten times higher in 1 (2%), by 300,000 times, and over ten times lower in 2.", "DFT refines only the potential's lowest saddle for a stage, unless that fails. "], "molecules": {"SiH3N(CH3)2": {"spin": "singlet", "reacting_bonds": ["Si–N 1.72 Å, order 1.11"], "charges_e": ["Si +0.34"], "dipole_D": 1.06, "symmetry_number": 1}, "AlH(CH3)2": {"spin": "singlet", "reacting_bonds": ["Al–H 1.59 Å, order 0.94"], "charges_e": ["Al +0.55"], "dipole_D": 0.75, "symmetry_number": 2}, "SiH4": {"spin": "singlet", "reacting_bonds": ["Si–H 1.48 Å, order 0.96"], "charges_e": ["Si +0.29"], "dipole_D": 0.0, "symmetry_number": 12}, "Al(N(CH3)2)(CH3)2": {"spin": "singlet", "reacting_bonds": ["Al–N 1.78 Å, order 1.14"], "charges_e": ["Al +0.57"], "dipole_D": 0.17, "symmetry_number": 2}}, "reaction_enthalpy_at_298_K_kJ_mol": {"ωB97M-V": -51.7, "PW6B95-D3(BJ)": -53.1, "PBE0-D3(BJ)": -51.9, "r²SCAN-D4": -56.7, "CCSD(T)": -55.1, "range": "5.0 kJ/mol, 9% of their mean size", "signs": "agree"}, "of_which_zero_point_kJ_mol": 1.2, "reaction_entropy_at_298_K_J_mol_K": -39.6, "ωB97M-V_reaction_free_energy_at_1_bar_kJ_mol": {"100 °C": -36.8, "200 °C": -32.8, "300 °C": -28.7, "400 °C": -24.7}, "paths": [{"whole_spin": "singlet", "tries": 192, "path": "The lowest found. A lower one may exist.", "stages": [{"saddle_between": "the reactants' complex and the products' complex, by descents on the potential, whose saddle is like this one", "imaginary_mode_cm-1": "187i", "enthalpy_over_the_free_reactants_at_298_K_kJ_mol": {"ωB97M-V": -45.8, "PW6B95-D3(BJ)": -51.7, "PBE0-D3(BJ)": -55.4, "r²SCAN-D4": -56.4, "CCSD(T)": -46.5, "range": "10.6 kJ/mol, 21% of their mean size", "signs": "agree"}, "of_which_zero_point_kJ_mol": 12.2, "entropy_at_298_K_J_mol_K": -200.7, "parting": ["Si–N 2.01 Å, order 0.56", "Al–H 1.77 Å, order 0.39"], "forming": ["Si–H 1.65 Å, order 0.55", "Al–N 1.91 Å, order 0.65"], "other_bonds_between_the_two": ["Si–Al 2.72 Å, order 0.23"], "charge_on_the_first_reactants_atoms_e": -0.01, "structure_Å": "C 0.00 0.00 0.00; H 1.06 0.05 -0.29; H -0.09 0.41 1.02; H -0.31 -1.06 0.03; N -0.85 0.76 -0.93; C -0.81 0.17 -2.26; H -1.27 -0.84 -2.26; H -1.38 0.79 -2.97; H 0.22 0.08 -2.63; Si -2.72 0.87 -0.19; H -3.87 1.20 0.73; H -2.57 -0.58 0.18; H -3.30 1.11 -1.54; Al -0.72 2.65 -0.69; C 0.72 3.26 0.49; H 0.62 4.34 0.70; H 1.70 3.13 0.00; H 0.76 2.74 1.45; C -1.32 3.67 -2.24; H -1.49 4.73 -1.98; H -0.55 3.66 -3.04; H -2.25 3.29 -2.68; H -2.10 2.29 0.36"}], "lowest_complexes_found": [{"what": "the reactants' complex", "enthalpy_over_the_free_reactants_at_298_K_kJ_mol": {"ωB97M-V": -101.4, "PW6B95-D3(BJ)": -98.2, "PBE0-D3(BJ)": -99.4, "r²SCAN-D4": -101.1, "range": "3.2 kJ/mol, 3% of their mean size", "signs": "agree"}, "entropy_at_298_K_J_mol_K": -197.0, "parting": ["Si–N 1.79 Å, order 0.88", "Al–H 1.62 Å, order 0.90"], "forming": ["Si–H 2.80 Å, order 0.05", "Al–N 2.06 Å, order 0.44"], "charge_on_the_first_reactants_atoms_e": 0.28}]}], "rates": {"°C": [100, 200, 300, 400], "log10_rate_constant_cm3_per_molecule_and_s": {"ωB97M-V": [-10.5, -11.6, -12.3, -12.8], "PW6B95-D3(BJ)": [-9.8, -11.0, -11.8, -12.3], "PBE0-D3(BJ)": [-9.6, -10.6, -11.4, -12.0], "r²SCAN-D4": [-9.5, -10.5, -11.4, -12.0], "CCSD(T)": [-10.4, -11.5, -12.3, -12.7], "range": [1.0, 1.1, 0.9, 0.8]}, "ωB97M-V_log10_chance_per_collision": [-1.1, -2.2, -3.0, -3.5], "ωB97M-V_limited_at_300_°C_by": "a saddle", "ωB97M-V_tunnelling_factor_at_the_highest_saddle": [1.0, 1.0, 1.0, 1.0]}, "doubts": ["Some of these results are doubtful; see the notes after them."], "notes_on_the_results": {"doubts": ["Its highest saddle lies below the free reactants in electronic energy, where transition-state theory overstates the rate. No barrier was sought on the way into the complex before it."]}, "run_times": ["search over shapes, conformers and spins, with the learned potential OrbMol-v2, 4 runs (5 to 18 atoms): 13 to 38 s each on 4 vCPUs (AMD EPYC, Intel Xeon).", "ωB97X-D3(BJ) relaxations and vibrations, and single points in four functionals, in PySCF, 3 runs (5 to 13 atoms): 24 to 245 s each on 4 vCPUs (AMD EPYC).", "ωB97X-D3(BJ) relaxations and vibrations, and single points in four functionals, in PySCF (18 atoms): 494 s on 8 vCPUs (Intel Xeon).", "search for a reaction's path, with the learned potential OrbMol-v2, 2 runs (23 atoms): 438 to 1,826 s each on 16 vCPUs (AMD EPYC, Intel Xeon).", "ωB97X-D3(BJ) saddle search and vibrations, and single points in four functionals, in PySCF (23 atoms): 1,070 s on 8 vCPUs (AMD EPYC).", "ωB97X-D3(BJ) relaxation of a complex, its vibrations, and single points in four functionals, in PySCF (23 atoms): 1,039 s on 8 vCPUs (AMD EPYC).", "CCSD(T) in a triple-zeta basis, and MP2 in that and a quadruple-zeta one, in PySCF (23 atoms): 3,048 s on 32 vCPUs (AMD EPYC).", "CCSD(T) in a triple-zeta basis, and MP2 in that and a quadruple-zeta one, in PySCF (13 atoms): 349 s on 8 vCPUs (AMD EPYC).", "CCSD(T) in a triple-zeta basis, and MP2 in that and a quadruple-zeta one, in PySCF, 2 runs (5 to 10 atoms): 38 to 158 s each on 4 vCPUs (AMD EPYC).", "CCSD(T) in a triple-zeta basis, and MP2 in that and a quadruple-zeta one, in PySCF (18 atoms): 1,502 s on 16 vCPUs (AMD EPYC)."]}